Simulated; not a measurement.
{"formula": "Rb5Hf2F13", "space_group": "C2/m", "property": "orbital make-up of the electronic states", "method": {"name": "r²SCAN, with Löwdin's projections of the states", "program": "our DFT code", "known_error": "In our tests on 61 crystals, our DFT code and VASP agreed within 0.05 eV on a centre and 1 point on a share nine times in ten, but another choice of orbitals often changes a share by 10 to 60% of itself, and typically moves a centre by 0.1 eV, or by 0.3 for an early metal's d and 0.7 for a metal's p."}, "notes": ["Our DFT code projects the states on free atoms' orbitals, made orthogonal by Löwdin's method, and our own script averages over energy, so counts and shares are approximate.", "A shell's centre is the mean energy of the middle 80% of its filled states, over all its element's atoms, and its marks are the means around their 10% and 90% points. Its count includes its share of the bonds, so a formally empty shell has one too.", "What a shell has below the lowest energy that is counted, as in the 2s bands of N, O and F, is left out, so its count can be short.", "Energies are from the valence-band top, and states are counted down to −12 eV, or −17 for Rb 4p. A shell may have gaps between its marks, so its centre is a mean and needn't be a level. Weight in a distant band can pull a mark far out, and the centre too.", "The shares of the highest filled and the lowest empty state are means over any states that are degenerate with them. Those within 0.3 eV can differ, since a flatter band nearby can outweigh that state.", "These states are calculated without spin–orbit coupling, which would split Hf 5d and Rb 4p.", "The remaining notes are on the crystal's structure and ground state.", "The gap of a halide in r²SCAN is typically 25 to 35% too narrow, by our tests."], "caution": "Some of these results are doubtful; see the notes after them.", "structure": {"cell": {"a": 12.953, "b": 6.39, "c": 9.191, "beta": 97.94}, "sites": [["Rb", "2a", 0, 0, 0], ["Rb", "4i", 0.1531, 0, 0.4283], ["Rb", "4i", 0.2781, 0, 0.84], ["Hf", "4i", 0.4275, 0, 0.2688], ["F", "2d", 0, 0.5, 0.5], ["F", "8j", 0.0464, 0.2934, 0.2572], ["F", "8j", 0.1305, 0.3065, 0.9022], ["F", "8j", 0.1666, 0.2954, 0.6392]], "relaxed_in": "r²SCAN", "starting_structure": "a guess, made by putting other elements into another crystal's structure, and relaxing or resizing it with learned potentials"}, "values": {"filled_shells": {"Rb 4p": {"electrons_per_atom": 6.0, "centre_eV": -6.82, "lower_mark_eV": -7.0, "upper_mark_eV": -6.4}, "Hf 5d": {"electrons_per_atom": 1.4, "centre_eV": -2.4, "lower_mark_eV": -2.8, "upper_mark_eV": -2.0}, "F 2p": {"electrons_per_atom": 5.7, "centre_eV": -1.29, "lower_mark_eV": -2.6, "upper_mark_eV": -0.2}}, "shares_within_0.3_eV_of_the_valence_band_top_percent": {"F 2p": 99, "the rest": 1}, "shares_within_0.3_eV_of_the_conduction_band_bottom_percent": {"Hf 5d": 3, "F 2p": 2, "the rest": 95}, "shares_of_the_highest_filled_state_percent": {"F 2p": 99, "the rest": 1}, "shares_of_the_lowest_empty_state_percent": {"Hf 5d": 2, "F 2p": 1, "the rest": 98}}, "ground_state": {"method": "r²SCAN", "program": "our DFT code", "energy_above_hull_meV_per_atom": 2, "magnetic_order": "none"}, "notes_on_the_results": {"notes": ["The highest energy at which Rb 4p holds most of the states is −6.57 eV, and the next band begins 3.35 eV above that.", "The rest of the states lies in shells that aren't named, such as most elements' outer s, or in no orbital, as between the atoms. At the conduction-band bottom it is so large that the named shells are a poor description. Most metals' empty p shells aren't projected on, so their neighbours' counts and shares take in part of that weight."]}, "run_times": {"this_property": ["Our DFT code, r²SCAN single point with density of states (20 atoms, 75 k-points, 600-point k-mesh for the density of states): 40 s on 16 vCPUs (AMD EPYC)."]}}